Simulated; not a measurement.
{"title": "Electromigration barriers: the Si vacancy in NbSi2", "crystal": {"formula": "NbSi2", "structure": "C40", "space group": "P6_222 (180)", "r²SCAN conventional cell's edges in Å, and its angles": [4.794, 4.794, 6.582, 90.0, 90.0, 120.0]}, "method": "Plane-wave PAW DFT in our DFT code, in a periodic cell of 162 sites, at the perfect crystal's lattice at 0 K, with no spin–orbit coupling or zero-point energy. The learned potential PET-MAD proposed the starting structures, and gives none of the values. Structures and vibrations are r²SCAN's, without spin, with 0.25 eV of Gaussian smearing and k-points about 0.25 Å⁻¹ apart. Energies are single points on an interpolated mesh that is three times as fine, extrapolated from 0.15 eV of smearing to none, each with a search for lower electronic and magnetic states at 0.25 Å⁻¹. PBEsol and RPBE take those structures, scaled to their own volumes of the crystal. The smooth cutoff's middle is 360 eV in r²SCAN and 360 eV in the others. Each energy is corrected to zero pressure, by r²SCAN's stress and bulk modulus. The vibrations of the saddle of hop 2 were run separately, in 6 minutes on an H100, and aren't among its listed runs.", "lab_check": "This method missed its lab check. The main method differed from the measured values of 12 energies of vacancies' formation and migration by 12% on average; 5 elements' activation energies of self-diffusion by 3% on average; 5 elements' diffusion coefficients at high temperatures by a factor of 6.9 on average (all too low); 7 tracers' activation energies in compounds by 27% on average (5 too high); and 4 tracers' diffusion coefficients in compounds by a factor of 110 on average (all too low). Those are in Al, Co, Cu, Mo, MoSi2, Ni2Si, Ni3Al, NiAl, TiAl and W, and we found no firm value for Ru, Rh or Ir. Only the compounds' tracers were outside our limits. Compounds were taken as exactly stoichiometric, though a slight excess of one element can move their energies by more than these misses.", "our_tests": "In r²SCAN, in five or six crystals of high symmetry, cells of over twice the size moved 24 single defects' formation energies by 2% on average (0.13 eV at most), and 10 vacancies' barriers by 2% (0.08 eV). One of those cells' 9 searches for an interstitial missed its lowest form, by 0.2 eV. Denser k-points moved such energies by under 1% on average, and prefactors by up to threefold. A second search, on another potential, repeated 20 of 20 defects' barriers, and VASP's single points differed on 13 by under 1% on average (0.04 eV at most). A search can still miss a lower form or route. ", "about": "As this defect travels it carries 1 Si atom the other way. A migration barrier is the highest saddle of the lowest route found on which the defect advances without end, over the lowest form that has the same atoms, which needn't lie on that route. How much it carries depends on its number too, so the activation energy adds its formation energy, with atoms taken from or given to the bulk. That is an effective energy at 300 °C, with the chemical potentials that the bulk's single defects set at the exact composition. Rates are from classical harmonic transition-state theory, with the forms in equilibrium with each other, and are poor for barriers under about 0.15 eV. All methods use r²SCAN's vibrations of all the free atoms, in which any mode under 1.0 THz counts as that, but for a saddle's unstable one. Diffusion is that of a walk on the listed hops. A hop with no prefactor of its own takes that of r²SCAN's limiting one, and a form with no vibrations of its own takes the entropy of r²SCAN's lowest. The walk's count of parallel paths can be threefold off. The temperatures stand for a working chip, an accelerated test and the hottest step in making its wiring, at zero pressure. The current's force isn't calculated here. Lengths are in Å, volumes in Å³, charges in e and moments in μB. Directions have three indices. Bader charges are rough, and are left out where the program found their basins unstable.", "search": {"about": "The potential tried hops of near atoms of either element into an empty site, and of two in a chain where one alone fell back. The defect had to stay within about 5 Å across, with at most three further misplaced atoms or empty sites. It sought no saddle over 7 eV. r²SCAN screened the likely hops by single points, and refined the lowest routes by climbing-image elastic bands.", "on the potential": {"forms": 22, "elastic bands": 15}, "in r²SCAN": {"single points": 5, "relaxations": 1, "elastic bands": 3}}, "effective formation energy of its lowest form, eV": {"r²SCAN": 2.41, "PBEsol": 2.5, "RPBE": 2.21, "spread": "0.29 eV, or 12% of their mean size"}, "supercell": [[0.0, 0.0, 13.1637], [14.3827, 0.0, 0.0], [7.1914, 12.4558, 0.0]], "perfect crystal, in r²SCAN": {"Si": {"mean Bader charge": -0.45, "mean Bader volume": 15.0}, "Nb": {"mean Bader charge": 0.9, "mean Bader volume": 13.7}}, "forms, with energies over each method's lowest": [{"form": 1, "energy, eV": {"r²SCAN": 0.0, "PBEsol": 0.0, "RPBE": 0.0}, "in r²SCAN": {"parts": [{"part": "Si vacancy", "neighbours": {"Si": "2 at 2.49, 1 at 2.57, 2 at 2.71, 2 at 3.10", "Nb": "2 at 2.65, 2 at 2.77, 1 at 2.91"}, "neighbours in the perfect cell": {"Si": "2 at 2.56, 1 at 2.63, 2 at 2.84, 2 at 3.16", "Nb": "2 at 2.61, 2 at 2.73, 1 at 2.84"}, "neighbours' mean Bader charges": {"Si": -0.48, "Nb": 0.91}}], "structure": {"elements, in order": "Si107Nb54", "positions": [[13.1254, 3.4945, 5.4877], [15.6735, 3.4642, 1.156], [14.4887, 1.3904, 3.2762], [3.6097, 0.7075, 5.4622], [1.1846, 0.7074, 1.1195], [2.3971, 2.8434, 9.8728], [13.1295, 3.4911, 12.0661], [15.646, 3.4983, 7.6822], [14.3831, 1.3143, 9.8682], [3.6442, 0.6651, 12.0692], [1.1501, 0.6653, 7.6763], [7.1806, 2.8225, 3.289], [3.5038, 3.464, 5.4261], [6.0517, 3.4945, 1.094], [4.6885, 1.3903, 3.3054], [8.4466, 0.6585, 5.4875], [5.9163, 0.6659, 1.1176], [7.1874, 2.8335, 9.8726], [3.531, 3.4983, 12.0634], [6.0476, 3.4911, 7.6795], [4.7938, 1.3142, 9.8773], [8.4453, 0.6586, 12.0672], [5.932, 0.6567, 7.6797], [4.7878, 6.9772, 3.2878], [15.5225, 7.6428, 5.481], [18.0373, 7.6428, 1.1009], [16.7798, 5.4043, 3.2908], [6.0366, 4.8055, 5.4979], [3.511, 4.7751, 1.1397], [4.7895, 6.9843, 9.8772], [15.5248, 7.6443, 12.064], [18.0348, 7.6442, 7.6814], [16.7798, 5.47, 9.8728], [6.0453, 4.8117, 12.0687], [3.544, 4.7875, 7.6467], [11.9965, 2.8227, 3.2927], [8.3292, 3.4912, 5.4844], [10.8479, 3.4912, 1.0973], [9.5886, 1.3158, 3.2909], [13.2609, 0.666, 5.4641], [10.7304, 0.6585, 1.0943], [11.9896, 2.8336, 9.8729], [8.3292, 3.4964, 12.0683], [10.8477, 3.4964, 7.6772], [9.5885, 1.3145, 9.8728], [13.245, 0.6566, 12.0658], [10.7317, 0.6587, 7.6783], [9.5885, 6.9814, 3.2909], [5.9322, 7.6444, 5.4846], [8.4477, 7.6444, 1.099], [7.1811, 5.454, 3.2977], [10.8462, 4.8116, 5.4828], [8.3308, 4.8115, 1.0991], [9.5885, 6.9889, 9.8728], [5.9323, 7.6454, 12.0675], [8.4471, 7.6456, 7.6793], [7.1907, 5.4659, 9.8756], [10.8473, 4.8101, 12.0668], [8.3298, 4.8102, 7.6788], [7.1864, 11.1547, 3.2926], [17.9229, 11.8018, 5.4826], [20.4433, 11.8068, 1.0978], [19.1761, 9.6188, 3.2892], [8.4433, 8.9614, 5.4867], [5.936, 8.9639, 1.0991], [7.1931, 11.1401, 9.8741], [17.9176, 11.7971, 12.0662], [20.4335, 11.8031, 7.6749], [19.1764, 9.6194, 9.8735], [8.4491, 8.9657, 12.068], [5.935, 8.9623, 7.6805], [14.3893, 6.9773, 3.294], [10.7293, 7.6444, 5.483], [13.2449, 7.6445, 1.0973], [11.9959, 5.4541, 3.2841], [15.6661, 4.7751, 5.4422], [13.1405, 4.8055, 1.084], [14.3874, 6.9843, 9.8683], [10.7298, 7.6456, 12.0662], [13.2446, 7.6454, 7.6781], [11.9863, 5.4659, 9.87], [15.633, 4.7875, 12.0989], [13.1316, 4.8117, 7.6768], [11.9908, 11.1546, 3.2891], [8.3244, 11.8001, 5.4879], [10.8527, 11.8001, 1.0938], [9.5885, 9.6153, 3.291], [13.2411, 8.9639, 5.4828], [10.7337, 8.9613, 1.0952], [11.9838, 11.1401, 9.8713], [8.3289, 11.8093, 12.078], [10.8481, 11.8093, 7.6675], [9.5884, 9.6226, 9.8727], [13.242, 8.9623, 12.0649], [10.7279, 8.9658, 7.6775], [16.78, 11.1435, 3.2908], [13.1165, 11.8069, 5.484], [15.637, 11.8018, 1.0992], [14.3838, 9.6188, 3.2927], [18.0366, 8.9617, 5.4862], [15.5233, 8.9618, 1.0957], [16.7799, 11.1386, 9.8727], [13.1262, 11.803, 12.0705], [15.6422, 11.7972, 7.6792], [14.3832, 9.6194, 9.8721], [18.0357, 8.9603, 12.0698], [15.5241, 8.9604, 7.6757], [13.1801, 2.0725, 1.0924], [1.1843, 2.0833, 5.5255], [2.3972, -0.0711, 3.2908], [13.1935, 2.0749, 7.6722], [1.1928, 2.0774, 12.0546], [2.3971, -0.0005, 9.8727], [3.61, 2.0831, 1.0563], [5.997, 2.0725, 5.4894], [7.1865, 0.0041, 3.2925], [3.6015, 2.0774, 7.691], [5.9834, 2.0748, 12.0732], [7.1921, -0.0015, 9.8712], [15.5816, 6.2401, 1.096], [3.5955, 6.2399, 5.4857], [4.8297, 4.1602, 3.2941], [15.5844, 6.2266, 7.6699], [3.5925, 6.2266, 12.0757], [4.7946, 4.154, 9.8708], [8.3962, 2.0784, 1.0968], [10.7809, 2.0784, 5.4849], [11.9906, 0.0041, 3.2893], [8.3931, 2.0765, 7.6817], [10.7839, 2.0765, 12.0638], [11.9849, -0.0015, 9.8742], [5.9896, 6.2271, 1.0973], [8.3914, 6.227, 5.4851], [9.5886, 4.1493, 3.2909], [5.9923, 6.2297, 7.6831], [8.3899, 6.2277, 12.0664], [9.5885, 4.1492, 9.8728], [17.9822, 10.385, 1.0967], [5.9876, 10.3775, 5.4856], [7.1904, 8.303, 3.2911], [17.9814, 10.3831, 7.6788], [5.9914, 10.3798, 12.0671], [7.1908, 8.3034, 9.8749], [10.7857, 6.227, 1.0968], [13.1875, 6.2271, 5.4846], [14.3474, 4.1604, 3.2876], [10.7871, 6.2278, 7.6793], [13.1846, 6.2297, 12.0625], [14.3824, 4.154, 9.8748], [8.3938, 10.3834, 1.1027], [10.7833, 10.3835, 5.4792], [11.9866, 8.303, 3.2909], [8.389, 10.379, 7.6784], [10.788, 10.3788, 12.0671], [11.9861, 8.3034, 9.8706], [13.1895, 10.3775, 1.0961], [15.5777, 10.385, 5.485], [16.7799, 8.2919, 3.291], [13.1856, 10.3799, 7.6784], [15.5784, 10.3831, 12.0666], [16.7798, 8.3034, 9.8727]]}}}], "hops, with energies likewise": [{"hop": 1, "from form": 1, "to form": 1, "moves": ["Si goes 2.58 Å along about ⟨210⟩, from Si's site to Si's site"], "saddle, eV": {"r²SCAN": 0.48, "PBEsol": 0.52, "RPBE": 0.47}, "r²SCAN Vineyard prefactor from form 1, THz": 3.9}, {"hop": 2, "from form": 1, "to form": 1, "moves": ["Si goes 2.5 Å along about ⟨120⟩, from Si's site to Si's site"], "saddle, eV": {"r²SCAN": 0.65, "PBEsol": 0.67, "RPBE": 0.64}, "r²SCAN Vineyard prefactor from form 1, THz": 9.8}, {"hop": 3, "from form": 1, "to form": 1, "moves": ["Si goes 2.41 Å along about ⟨1-12⟩, from Si's site to Si's site"], "saddle, eV": {"r²SCAN": 0.86, "PBEsol": 0.84, "RPBE": 0.77}, "r²SCAN Vineyard prefactor from form 1, THz": 8.7}], "directions": {"in the basal plane": {"the hops in one period of r²SCAN's route, each in some orientation and sense": [1, 1], "limiting hop": {"r²SCAN": 1, "PBEsol": 1, "RPBE": 1}, "migration barrier, eV": {"r²SCAN": 0.48, "PBEsol": 0.52, "RPBE": 0.47, "spread": "0.05 eV, or 11% of their mean size"}, "activation energy, with its formation, eV": {"r²SCAN": 2.89, "PBEsol": 3.02, "RPBE": 2.68, "spread": "0.35 eV, or 12% of their mean size"}, "r²SCAN migration volume": 2.2, "rates": {"r²SCAN unstable mode, i THz": 2.3, "r²SCAN Vineyard prefactor from form 1, in the fixed cell, THz": 3.9, "prefactor with thermal expansion, as used, THz": 8.3, "log10 of the passages over one such saddle each way, per second, over the number of defects in the lowest form": {"100 °C": {"r²SCAN": 6.4, "PBEsol": 5.9, "RPBE": 6.6, "spread": 0.7}, "300 °C": {"r²SCAN": 8.7, "PBEsol": 8.4, "RPBE": 8.8, "spread": 0.4}, "400 °C": {"r²SCAN": 9.3, "PBEsol": 9.0, "RPBE": 9.4, "spread": 0.4}}}, "log10 of the defect's own diffusion coefficient at 300 °C, in cm²/s": {"r²SCAN": -6.8, "PBEsol": -7.1, "RPBE": -6.7}, "limiting saddle, in r²SCAN": {"moving atoms": [{"element": "Si", "off the straight line": 0.32, "neighbours": {"Si": "1 at 2.36, 1 at 2.48", "Nb": "1 at 2.53, 1 at 2.56, 1 at 2.60, 1 at 2.80"}, "Bader charge": -0.56, "Bader volume": 17.8}], "structure": {"elements, in order": "Si107Nb54", "positions": [[13.1466, 3.4806, 5.4771], [15.6751, 3.5306, 1.0913], [15.2963, 1.9337, 2.9532], [3.6188, 0.6886, 5.47], [1.1373, 0.5891, 1.0277], [2.3967, 2.8431, 9.8726], [13.1314, 3.4838, 12.0735], [15.6428, 3.4961, 7.6855], [14.3815, 1.3095, 9.8709], [3.6469, 0.6653, 12.0719], [1.1395, 0.6603, 7.6822], [7.1814, 2.8284, 3.2939], [3.4959, 3.4624, 5.4125], [6.0417, 3.4878, 1.0988], [4.7053, 1.39, 3.3105], [8.4488, 0.6587, 5.4909], [5.9116, 0.6701, 1.117], [7.187, 2.8347, 9.8774], [3.5338, 3.4936, 12.0744], [6.0452, 3.4911, 7.6849], [4.7916, 1.3148, 9.8778], [8.4457, 0.6577, 12.0717], [5.9313, 0.6569, 7.684], [4.7928, 6.9821, 3.2939], [15.5257, 7.6482, 5.4897], [18.0383, 7.6442, 1.1054], [16.7914, 5.4389, 3.3061], [6.0398, 4.8051, 5.5053], [3.5209, 4.7719, 1.1481], [4.7883, 6.9834, 9.8837], [15.5235, 7.6465, 12.0704], [18.035, 7.6463, 7.6885], [16.7877, 5.4716, 9.8686], [6.0466, 4.8067, 12.0732], [3.544, 4.7836, 7.6479], [12.0499, 2.7766, 3.3051], [8.331, 3.493, 5.4896], [10.8619, 3.4822, 1.1121], [9.5949, 1.321, 3.2935], [13.2862, 0.6896, 5.4108], [10.7314, 0.6599, 1.096], [11.9886, 2.8343, 9.8773], [8.3306, 3.4926, 12.0721], [10.8476, 3.4952, 7.683], [9.5901, 1.315, 9.8769], [13.2443, 0.6517, 12.072], [10.7332, 0.6608, 7.6833], [9.5857, 6.9795, 3.2961], [5.9343, 7.6469, 5.4926], [8.4445, 7.6358, 1.1021], [7.1835, 5.4549, 3.3018], [10.8488, 4.8038, 5.4887], [8.3294, 4.8059, 1.1048], [9.5871, 6.9859, 9.8755], [5.933, 7.6446, 12.0736], [8.446, 7.6457, 7.6824], [7.1902, 5.4646, 9.8797], [10.8454, 4.804, 12.0723], [8.3283, 4.8099, 7.6839], [7.1833, 11.1708, 3.3047], [17.928, 11.8019, 5.5023], [20.4424, 11.8243, 1.1373], [19.1774, 9.6249, 3.2925], [8.4448, 8.9608, 5.4885], [5.9326, 8.9619, 1.1031], [7.1761, 11.1333, 9.8588], [17.9211, 11.7977, 12.0701], [20.4258, 11.8239, 7.6464], [19.1792, 9.6202, 9.8811], [8.4479, 8.9557, 12.0693], [5.9352, 8.9627, 7.686], [14.3868, 7.004, 3.2992], [10.7292, 7.6418, 5.4863], [13.2395, 7.648, 1.0962], [11.972, 5.4591, 3.2935], [15.6644, 4.7848, 5.4586], [13.1146, 4.8086, 1.0822], [14.3841, 6.9872, 9.8712], [10.7298, 7.642, 12.0667], [13.2436, 7.6455, 7.6821], [11.9854, 5.4648, 9.8734], [15.6341, 4.8191, 12.0589], [13.1254, 4.808, 7.6749], [12.0001, 11.151, 3.2953], [8.3144, 11.8182, 5.4673], [10.8645, 11.7901, 1.0852], [9.5848, 9.6097, 3.2959], [13.241, 8.9663, 5.4868], [10.7314, 8.9559, 1.0947], [11.9841, 11.1409, 9.8726], [8.3296, 11.7669, 12.0316], [10.8473, 11.8045, 7.6702], [9.5864, 9.6179, 9.8694], [13.2402, 8.9623, 12.067], [10.7278, 8.9627, 7.6802], [16.7853, 11.1519, 3.3008], [13.1199, 11.8065, 5.4899], [15.6378, 11.8006, 1.1052], [14.3852, 9.6287, 3.2973], [18.0368, 8.9625, 5.4932], [15.524, 8.9676, 1.1017], [16.7784, 11.1405, 9.8787], [13.1254, 11.8021, 12.0726], [15.6423, 11.7978, 7.6842], [14.3825, 9.6202, 9.8761], [18.0354, 8.9591, 12.0745], [15.5247, 8.9623, 7.6828], [13.212, 2.0751, 1.0922], [1.1947, 2.0804, 5.5295], [2.4371, -0.0912, 3.2832], [13.1878, 2.0755, 7.6812], [1.1981, 2.0753, 12.0513], [2.4, -0.0036, 9.8691], [3.5616, 2.0669, 1.0845], [5.9995, 2.0719, 5.4943], [7.1845, 0.0096, 3.2945], [3.5951, 2.0766, 7.687], [5.986, 2.0721, 12.0737], [7.1915, 0.0002, 9.8759], [15.579, 6.2325, 1.1051], [3.6014, 6.2437, 5.4941], [4.8369, 4.1719, 3.3039], [15.5836, 6.228, 7.6758], [3.5935, 6.2222, 12.0838], [4.7924, 4.1521, 9.8765], [8.3896, 2.0757, 1.1013], [10.7826, 2.0784, 5.4916], [11.9432, -0.0196, 3.3007], [8.3895, 2.0764, 7.6863], [10.7878, 2.0766, 12.0702], [11.9855, -0.0016, 9.8742], [5.9872, 6.2225, 1.1001], [8.3948, 6.2245, 5.4909], [9.5932, 4.1435, 3.2936], [5.9902, 6.2278, 7.6894], [8.3897, 6.2224, 12.0699], [9.587, 4.1489, 9.8764], [17.9822, 10.3849, 1.0992], [5.9875, 10.3681, 5.4901], [7.1902, 8.3114, 3.2935], [17.9805, 10.3814, 7.6884], [5.9919, 10.3814, 12.0783], [7.189, 8.3002, 9.8778], [10.7778, 6.2269, 1.098], [13.1842, 6.2324, 5.4886], [14.3363, 4.2475, 3.2873], [10.7844, 6.2267, 7.6826], [13.1841, 6.2294, 12.0649], [14.379, 4.1549, 9.8731], [8.3905, 10.3739, 1.1022], [10.7872, 10.3773, 5.4868], [11.9855, 8.3049, 3.2943], [8.3882, 10.3805, 7.6748], [10.7862, 10.3747, 12.0639], [11.9847, 8.3034, 9.8731], [13.1926, 10.3774, 1.0986], [15.5744, 10.3856, 5.4914], [16.7808, 8.2959, 3.2942], [13.1862, 10.38, 7.6828], [15.5794, 10.3829, 12.0701], [16.7798, 8.3054, 9.8789]]}}}, "along c": {"the hops in one period of r²SCAN's route, each in some orientation and sense": [3, 1, 3, 3], "limiting hop": {"r²SCAN": 3, "PBEsol": 3, "RPBE": 3}, "migration barrier, eV": {"r²SCAN": 0.86, "PBEsol": 0.84, "RPBE": 0.77, "spread": "0.09 eV, or 11% of their mean size"}, "activation energy, with its formation, eV": {"r²SCAN": 3.27, "PBEsol": 3.34, "RPBE": 2.98, "spread": "0.36 eV, or 11% of their mean size"}, "r²SCAN migration volume": 2.2, "rates": {"r²SCAN unstable mode, i THz": 4.0, "r²SCAN Vineyard prefactor from form 1, in the fixed cell, THz": 8.7, "prefactor with thermal expansion, as used, THz": 18.0, "log10 of the passages over one such saddle each way, per second, over the number of defects in the lowest form": {"100 °C": {"r²SCAN": 1.7, "PBEsol": 1.9, "RPBE": 2.9, "spread": 1.2}, "300 °C": {"r²SCAN": 5.7, "PBEsol": 5.9, "RPBE": 6.5, "spread": 0.8}, "400 °C": {"r²SCAN": 6.8, "PBEsol": 7.0, "RPBE": 7.5, "spread": 0.7}}}, "log10 of the defect's own diffusion coefficient at 300 °C, in cm²/s": {"r²SCAN": -9.6, "PBEsol": -9.4, "RPBE": -8.8}, "limiting saddle, in r²SCAN": {"moving atoms": [{"element": "Si", "off the straight line": 0.14, "neighbours": {"Nb": "2 at 2.46", "Si": "2 at 2.50, 2 at 2.84"}, "Bader charge": -0.23, "Bader volume": 17.2}], "structure": {"elements, in order": "Si107Nb54", "positions": [[13.1059, 3.4955, 5.5086], [16.2773, 3.2813, 2.194], [14.452, 1.3965, 3.2817], [3.6108, 0.7145, 5.456], [1.1748, 0.7582, 1.1061], [2.3959, 2.8417, 9.8687], [13.1961, 3.4843, 12.0955], [15.6458, 3.4957, 7.6828], [14.3853, 1.323, 9.8764], [3.6657, 0.6419, 12.0429], [1.1445, 0.6637, 7.6752], [7.1766, 2.8246, 3.2849], [3.5082, 3.4661, 5.4458], [6.0543, 3.4882, 1.0917], [4.7267, 1.3491, 3.293], [8.4446, 0.6578, 5.4876], [5.9461, 0.6438, 1.1029], [7.1927, 2.8369, 9.871], [3.5149, 3.497, 12.0693], [6.0488, 3.4909, 7.6775], [4.8, 1.3181, 9.8707], [8.4533, 0.6513, 12.0682], [5.9325, 0.6563, 7.6782], [4.7918, 6.9826, 3.2891], [15.5184, 7.6454, 5.486], [18.034, 7.6411, 1.0987], [16.7646, 5.4631, 3.3168], [6.0286, 4.8036, 5.4853], [3.5402, 4.7943, 1.071], [4.7926, 6.9839, 9.8692], [15.5285, 7.6227, 12.0662], [18.0348, 7.6424, 7.6823], [16.7636, 5.4632, 9.8944], [6.0533, 4.8063, 12.0655], [3.541, 4.7934, 7.657], [11.9786, 2.8338, 3.2979], [8.3215, 3.4924, 5.4858], [10.853, 3.4988, 1.1046], [9.5828, 1.3185, 3.2922], [13.2539, 0.666, 5.4719], [10.7314, 0.6545, 1.0974], [11.9976, 2.8412, 9.8877], [8.3365, 3.4927, 12.0679], [10.8452, 3.494, 7.6827], [9.5947, 1.318, 9.8758], [13.2533, 0.6536, 12.0676], [10.7322, 0.6581, 7.6813], [9.5828, 6.9838, 3.2885], [5.9326, 7.6457, 5.485], [8.4494, 7.6483, 1.0967], [7.1697, 5.4536, 3.2958], [10.8351, 4.8122, 5.4847], [8.3295, 4.808, 1.0974], [9.5872, 6.9889, 9.8732], [5.9333, 7.6447, 12.065], [8.4461, 7.6468, 7.6771], [7.1917, 5.4679, 9.8735], [10.8584, 4.8011, 12.0685], [8.3288, 4.8103, 7.6782], [7.1862, 11.1494, 3.2921], [17.9227, 11.8011, 5.4842], [20.4453, 11.7981, 1.0957], [19.1774, 9.6191, 3.2898], [8.4409, 8.9619, 5.4853], [5.9331, 8.9619, 1.098], [7.1945, 11.1399, 9.8738], [17.9236, 11.791, 12.0662], [20.433, 11.8005, 7.6777], [19.1767, 9.6201, 9.8722], [8.4501, 8.9662, 12.0673], [5.9343, 8.9617, 7.6793], [14.3764, 6.9872, 3.2961], [10.7202, 7.6464, 5.4833], [13.2406, 7.6274, 1.1029], [11.9673, 5.4713, 3.285], [15.6538, 4.7924, 5.4823], [13.1878, 4.7679, 1.0948], [14.3816, 6.9839, 9.874], [10.7301, 7.6421, 12.0639], [13.2433, 7.6474, 7.6804], [11.9848, 5.4659, 9.8734], [15.6304, 4.7712, 12.1058], [13.1243, 4.8159, 7.6808], [11.9863, 11.1483, 3.2832], [8.3221, 11.8044, 5.4839], [10.8476, 11.7906, 1.0899], [9.5838, 9.6209, 3.2905], [13.2393, 8.9659, 5.4836], [10.7332, 8.9582, 1.0956], [11.986, 11.1392, 9.8688], [8.3325, 11.8111, 12.0796], [10.8445, 11.8108, 7.6638], [9.5866, 9.6233, 9.8703], [13.2466, 8.9528, 12.0657], [10.7269, 8.9681, 7.6758], [16.7817, 11.1415, 3.2911], [13.1115, 11.8042, 5.483], [15.6395, 11.7908, 1.0993], [14.3818, 9.6175, 3.2905], [18.0367, 8.9607, 5.4865], [15.5209, 8.9359, 1.0921], [16.7821, 11.1379, 9.8744], [13.1327, 11.7895, 12.0668], [15.6417, 11.7971, 7.6783], [14.3843, 9.618, 9.8734], [18.0379, 8.9606, 12.0665], [15.5223, 8.9621, 7.678], [13.1337, 2.0424, 1.1001], [1.1845, 2.0899, 5.517], [2.3933, -0.0605, 3.2877], [13.1915, 2.0741, 7.6777], [1.2177, 2.0707, 12.0346], [2.3919, 0.0053, 9.8738], [3.667, 2.0456, 1.0282], [5.9928, 2.0714, 5.4854], [7.1891, -0.0029, 3.2947], [3.6023, 2.0756, 7.6904], [6.0001, 2.0702, 12.0617], [7.1931, -0.0033, 9.8708], [15.5747, 6.2272, 1.0979], [3.5959, 6.2379, 5.4867], [4.797, 4.1459, 3.2899], [15.5833, 6.2301, 7.6809], [3.6043, 6.233, 12.0648], [4.7952, 4.1548, 9.8706], [8.3955, 2.0723, 1.0941], [10.7744, 2.0757, 5.4876], [11.9901, 0.0108, 3.2874], [8.3922, 2.0752, 7.6821], [10.7966, 2.0724, 12.0745], [11.9869, -0.0012, 9.8761], [5.9864, 6.2225, 1.0948], [8.3838, 6.2279, 5.4833], [9.5763, 4.1527, 3.2943], [5.9915, 6.2274, 7.6791], [8.3927, 6.2268, 12.0675], [9.5888, 4.1519, 9.8738], [17.9798, 10.3771, 1.0982], [5.987, 10.3788, 5.4872], [7.1883, 8.3037, 3.2897], [17.9796, 10.3808, 7.679], [5.9949, 10.3742, 12.0643], [7.1917, 8.3053, 9.8725], [10.7858, 6.2244, 1.0931], [13.1756, 6.2313, 5.4899], [14.3209, 4.1984, 3.3596], [10.7834, 6.2277, 7.6807], [13.1803, 6.2256, 12.0661], [14.3792, 4.1575, 9.8611], [8.3971, 10.3891, 1.1004], [10.7792, 10.3863, 5.477], [11.9797, 8.3068, 3.2937], [8.3883, 10.3803, 7.6754], [10.7932, 10.3687, 12.0639], [11.9839, 8.3054, 9.8695], [13.191, 10.3696, 1.0935], [15.5791, 10.3816, 5.484], [16.7784, 8.2955, 3.293], [13.1841, 10.38, 7.6777], [15.5844, 10.3745, 12.0682], [16.7802, 8.3025, 9.8724]]}}}}, "for reference, copper's vacancy, calculated alike": {"migration barrier, eV": {"r²SCAN": 0.81, "PBEsol": 0.82, "RPBE": 0.69}, "activation energy, with its formation, eV": {"r²SCAN": 1.96, "PBEsol": 2.07, "RPBE": 1.68}}, "run_times": ["r²SCAN relaxation of the crystal, and its stresses in each functional, in our DFT code (9 atoms): 58 s on 16 vCPUs (AMD EPYC).", "r²SCAN relaxation in our DFT code (162 atoms): 20 s on 16 vCPUs (AMD EPYC).", "r²SCAN single point, with a search for lower electronic states, in our DFT code, 4 runs (161 to 162 atoms): 24 to 31 s each on one H200.", "PBEsol single point, with a search for lower electronic states, in our DFT code, 5 runs (161 to 162 atoms): 16 to 31 s each on one H200.", "RPBE single point, with a search for lower electronic states, in our DFT code, 5 runs (161 to 162 atoms): 16 to 22 s each on one H200.", "r²SCAN vibrations in our DFT code, 4 runs (161 to 162 atoms): 14 to 993 s each on one H200.", "search for forms and paths on a learned potential (161 atoms): 318 s on 16 vCPUs (Intel Xeon).", "r²SCAN single points on proposed structures in our DFT code (161 atoms): 13 s on one H100.", "r²SCAN relaxation in our DFT code (161 atoms): 8 s on one H200.", "r²SCAN climbing-image elastic band in our DFT code, 2 runs (161 atoms): 24 to 30 s each on one H200.", "r²SCAN climbing-image elastic band in our DFT code (161 atoms): 35 s on one H100.", "r²SCAN single point, with a search for lower electronic states, in our DFT code (161 atoms): 28 s on one H100.", "r²SCAN vibrations in our DFT code (161 atoms): 557 s on one H100."]}